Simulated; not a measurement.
{"material": "I-42m Cu₂CdSnTe₄(001) on Fm-3m MgO(100)", "family": "junctions of semiconductors and insulators", "design": {"substrate": "MgO", "film": "Cu2CdSnTe4", "fit": 1}, "method": "One abrupt interface between two stoichiometric slabs in vacuum, at 0 K, with the film strained to the substrate. Indices are on the axes of each space group's standard setting. Each crystal was relaxed beforehand in r²SCAN+rVV10 in VASP. The learned potential PET-MAD ranked its faces and endings, and with D3 chose the arrangement, and but for magnetic metals and some other magnets set the film's thinning and inner displacements and each slab's far face, which DFT holds as they are. r²SCAN+rVV10 in our DFT code (PAW, 480 eV, dipole correction) relaxed up to 6 Å on each side of the interface, and the same atoms of each slab alone, for up to three pairs of endings. The values are those of the pair with the highest work of separation less the cost of its two cuts, which is the potential's less what the bare slabs gain in DFT. Band edges are those of the unstrained bulk crystals in HSE06, plus any spin–orbit shift from r²SCAN in VASP, lined up by the atoms' potentials in each slab's middle, and followed to the interface along any field there.", "check_against_measurements": {"summary": "The valence offsets were compared with published measurements on 103 pairs, whatever face was measured, and the conduction offsets on 40, many of them derived from measured gaps. They were 0.91 and 0.93 eV off (root mean square). Half of the valence offsets were within 0.38 eV, but 19 missed by over 1 eV, and the worst by 3.9 eV. Sorted afterwards, those with a face that is said to be made neutral by a partly filled plane, or with a warning of a field, did no better than predicting no change, and those with a gap of over 6 eV were about 1.2 eV off. The work and the dipole are unchecked. About a fifth of the library was added after this comparison: most of its magnets, ordered alloys and semimetals, every crystal of over 24 atoms, and those with Pr, Nd or a noble gas.", "properties": {"valence offset": {"bar": "missed, with a mean error in a change of 0.92 eV, against a bar of 0.35 and 1.76 for predicting no change", "least_change_taken_as_resolved": "0.95 eV"}, "conduction offset": {"bar": "missed, with a mean error in a change of 0.70 eV, against a bar of 0.35 and 1.42 for predicting no change", "least_change_taken_as_resolved": "0.95 eV"}}}, "warnings": ["Spin–orbit coupling may close or invert Cu₂CdSnTe₄'s gap, which these edges don't allow for, so they may be out by a few tenths of an eV.", "Nothing tests how far the two crystals would react in time, or whether this interface could be grown. Other faces, endings or oxygen contents can give very different values."], "caution": "Some of these results are doubtful; see the notes after them.", "substrate": {"formula": "MgO", "space_group": "Fm-3m", "lattice_lengths_A": [4.185, 4.185, 4.185], "face": "(100)", "cells_in_the_ending": 1, "outer_planes_before_relaxing": "MgO, MgO at 2.1 Å", "on_the_relaxed_bare_face": "each element's outermost atom lies at a depth of 0.0 Å for O and 0.0 Å for Mg", "hse06_gap_eV": 6.69, "r2scan_rvv10_gap_without_spin_orbit_coupling_eV": 5.78, "spin_orbit_coupling_included": false, "bare_ionisation_energy_eV": 6.3, "bare_electron_affinity_eV": -0.39}, "film": {"formula": "Cu2CdSnTe4", "space_group": "I-42m", "lattice_lengths_A": [6.214, 6.214, 12.35], "face": "(001)", "cells_in_the_ending": 1, "outer_planes_before_relaxing": "Cu, Te₂ at 1.3 Å (the cut goes through a plane of Cu₂, and leaves it partly filled, with Cu)", "on_the_relaxed_bare_face": "each element's outermost atom lies at a depth of 0.0 Å for Te, 0.0 Å for Cu, 1.7 Å for Cd and 1.8 Å for Sn", "note": "The lattice lengths are the unstrained crystal's, and the bare levels the strained film's.", "hse06_gap_eV": 0.51, "r2scan_rvv10_gap_without_spin_orbit_coupling_eV": 0.17, "spin_orbit_coupling_included": true, "bare_ionisation_energy_eV": 4.89, "bare_electron_affinity_eV": 4.38}, "fit": "2 cells of Cu₂CdSnTe₄(001) on 9 of MgO(100), with [110] along [011], in 78.8 Å² and 226 atoms; the film is strained by +1.0% and +1.0% in the plane and −1.4% along its normal", "values": {"valence_offset_eV": 2.04, "conduction_offset_eV": -4.14, "work_of_separation_J_per_m2": 0.4, "shortest_distance_across_A": 2.03, "interface_dipole_eV": 0.63, "alignment": "straddling (type I), with the lower conduction edge in Cu₂CdSnTe₄ and the higher valence edge in Cu₂CdSnTe₄"}, "standard_errors": {}, "definitions": {"valence_offset_eV": "The film's valence edge less the substrate's.", "conduction_offset_eV": "The film's conduction edge less the substrate's.", "work_of_separation_J_per_m2": "The energy to part the interface into two relaxed slabs, with the film still strained.", "shortest_distance_across_A": "The shortest distance between an atom of the substrate and one of the film.", "interface_dipole_eV": "How far joining raises the film's levels against the substrate's, from where a common vacuum level puts them."}, "search": ["the learned potential PET-MAD, with D3's dispersion, relaxed 32 placings, and has a work of separation of 0.53 J/m² for this one", "MgO ends, before relaxing and in one cell of its face, in MgO, MgO at 2.1 Å", "Cu₂CdSnTe₄ ends, before relaxing and in one cell of its face, in Cu, Te₂ at 1.3 Å (the cut goes through a plane of Cu₂, and leaves it partly filled, with Cu)"], "other_endings": [], "bonding": "shortest distance across 2.03 Å (Cu–O, the film's atom first); contacts within 1.17 times their covalent radii and 0.7 Å of both atoms' shortest: Cu–O 1.3 per nm² at 2.03 Å", "structure": {"cell_A": [[8.877, 0.0, 0.0], [0.0, 8.877, 0.0], [0.0, 0.0, 56.0]], "symbols": "Mg O Mg O Mg O Mg O Mg O Mg O Mg O Mg O Mg O Mg O Mg O Mg O Mg O Mg O Mg O Mg O Mg O Mg O Mg O Mg O Mg O Mg O Mg O Mg O Mg O Mg O Mg O Mg O Mg O Mg O Mg O Mg O Mg O Mg O Mg O Mg O Mg O Mg O Mg O Mg O Mg O Mg O Mg O Mg O Mg O Mg O Mg O Mg O Mg O Mg O Mg O Mg O Mg O Mg O Mg O Mg O Mg O Mg O Mg O Mg O Mg O Mg O Mg O Mg O Mg O Mg O Mg O Mg O Mg O Mg O Mg O Mg O Mg O Mg O Mg O Mg O Mg O Mg O Mg O Mg O Mg O Cu Te Te Cd Sn Te Te Cu Cu Te Te Cd Sn Te Te Cu Cu Te Te Cd Sn Te Te Cu Cu Te Te Cd Sn Te Te Cu Cu Te Te Cd Sn Te Te Cu Cu Te Te Cd Sn Te Te Cu Cu Te Te Cd Sn Te Te Cu Cu Te Te Cd Sn Te Te Cu", "substrate_atoms": 162, "positions_from_the_learned_potential_A": [[8.87, 8.88, 7.2], [1.48, 1.48, 7.18], [1.48, 1.48, 9.29], [8.87, 8.88, 9.31], [2.96, 2.96, 11.38], [1.48, 1.48, 11.4], [1.48, 1.48, 13.48], [0.0, 2.96, 13.48], [0.0, 0.0, 15.57], [1.48, 1.48, 15.57], [1.48, 1.48, 17.67], [2.96, 0.0, 17.67], [0.0, 8.87, 19.77], [1.48, 1.48, 19.74], [1.48, 1.48, 21.86], [0.01, 0.01, 21.85], [8.85, 8.86, 23.98], [1.49, 1.48, 24.01], [8.87, 2.96, 7.2], [1.48, 4.44, 7.18], [1.48, 4.44, 9.29], [8.87, 2.96, 9.31], [2.96, 5.92, 11.38], [1.48, 4.44, 11.4], [1.48, 4.44, 13.48], [0.0, 5.92, 13.48], [0.0, 2.96, 15.57], [1.48, 4.44, 15.57], [1.48, 4.44, 17.67], [2.96, 2.96, 17.67], [0.0, 2.96, 19.77], [1.48, 4.44, 19.75], [1.48, 4.45, 21.88], [0.01, 2.96, 21.84], [8.86, 2.98, 23.94], [1.48, 4.43, 23.95], [8.87, 5.92, 7.2], [1.48, 7.4, 7.18], [1.48, 7.4, 9.29], [8.87, 5.92, 9.31], [2.96, 8.88, 11.38], [1.48, 7.4, 11.4], [1.48, 7.4, 13.48], [0.0, 8.88, 13.48], [0.0, 5.92, 15.57], [1.48, 7.4, 15.57], [1.48, 7.4, 17.67], [2.96, 5.92, 17.67], [0.0, 5.92, 19.78], [1.48, 7.4, 19.75], [1.48, 7.39, 21.88], [0.0, 5.92, 21.85], [0.0, 5.93, 24.02], [1.49, 7.41, 23.96], [2.96, 8.88, 7.2], [4.44, 1.48, 7.18], [4.44, 1.48, 9.29], [2.96, 8.88, 9.31], [5.92, 2.96, 11.38], [4.44, 1.48, 11.4], [4.44, 1.48, 13.48], [2.96, 2.96, 13.48], [2.96, 0.0, 15.57], [4.44, 1.48, 15.57], [4.44, 1.48, 17.67], [5.92, 8.88, 17.67], [2.96, 8.87, 19.77], [4.44, 1.48, 19.74], [4.44, 1.48, 21.85], [2.95, 0.0, 21.84], [2.99, 8.85, 23.94], [4.45, 1.47, 23.89], [2.96, 2.96, 7.2], [4.44, 4.44, 7.18], [4.44, 4.44, 9.29], [2.96, 2.96, 9.31], [5.92, 5.92, 11.38], [4.44, 4.44, 11.4], [4.44, 4.44, 13.48], [2.96, 5.92, 13.48], [2.96, 2.96, 15.57], [4.44, 4.44, 15.57], [4.44, 4.44, 17.67], [5.92, 2.96, 17.67], [2.96, 2.96, 19.77], [4.44, 4.44, 19.74], [4.44, 4.44, 21.87], [2.95, 2.95, 21.84], [2.99, 2.98, 23.97], [4.45, 4.43, 23.92], [2.96, 5.92, 7.2], [4.44, 7.4, 7.18], [4.44, 7.4, 9.29], [2.96, 5.92, 9.31], [5.92, 8.88, 11.38], [4.44, 7.4, 11.4], [4.44, 7.4, 13.48], [2.96, 8.88, 13.48], [2.96, 5.92, 15.57], [4.44, 7.4, 15.57], [4.44, 7.4, 17.67], [5.92, 5.92, 17.67], [2.96, 5.92, 19.78], [4.44, 7.4, 19.74], [4.44, 7.39, 21.87], [2.96, 5.92, 21.85], [2.96, 5.91, 24.02], [4.45, 7.4, 23.94], [5.92, 8.88, 7.2], [7.4, 1.48, 7.18], [7.4, 1.48, 9.29], [5.92, 8.88, 9.31], [8.88, 2.96, 11.38], [7.4, 1.48, 11.4], [7.4, 1.48, 13.48], [5.92, 2.96, 13.48], [5.92, 0.0, 15.57], [7.4, 1.48, 15.57], [7.4, 1.48, 17.67], [8.88, 0.0, 17.67], [5.92, 8.87, 19.77], [7.4, 1.48, 19.74], [7.4, 1.48, 21.85], [5.92, 8.87, 21.82], [5.93, 0.0, 23.94], [7.39, 1.5, 23.9], [5.92, 2.96, 7.2], [7.4, 4.44, 7.18], [7.4, 4.44, 9.29], [5.92, 2.96, 9.31], [8.88, 5.92, 11.38], [7.4, 4.44, 11.4], [7.4, 4.44, 13.48], [5.92, 5.92, 13.48], [5.92, 2.96, 15.57], [7.4, 4.44, 15.57], [7.4, 4.44, 17.67], [8.88, 2.96, 17.67], [5.92, 2.96, 19.77], [7.4, 4.44, 19.74], [7.4, 4.45, 21.87], [5.92, 2.96, 21.82], [5.92, 2.96, 23.94], [7.4, 4.43, 23.94], [5.92, 5.92, 7.2], [7.4, 7.4, 7.18], [7.4, 7.4, 9.29], [5.92, 5.92, 9.31], [8.88, 8.88, 11.38], [7.4, 7.4, 11.4], [7.4, 7.4, 13.48], [5.92, 8.88, 13.48], [5.92, 5.92, 15.57], [7.4, 7.4, 15.57], [7.4, 7.4, 17.67], [8.88, 5.92, 17.67], [5.92, 5.92, 19.77], [7.4, 7.4, 19.74], [7.4, 7.39, 21.87], [5.92, 5.92, 21.83], [5.92, 5.92, 23.99], [7.39, 7.41, 23.93], [5.94, 1.44, 48.81], [5.89, 7.9, 48.82], [1.58, 8.3, 48.81], [8.18, 8.08, 47.12], [8.17, 3.64, 47.05], [8.16, 1.44, 45.33], [8.18, 5.85, 45.34], [1.51, 1.43, 44.03], [5.95, 1.43, 44.04], [1.49, 8.09, 42.73], [5.98, 8.09, 42.72], [8.17, 3.65, 40.99], [8.17, 8.09, 40.99], [8.17, 5.89, 39.25], [8.17, 1.4, 39.25], [5.95, 1.43, 37.94], [1.51, 1.43, 37.95], [5.92, 8.09, 36.64], [1.54, 8.09, 36.63], [8.17, 8.09, 34.9], [8.17, 3.65, 34.9], [8.17, 1.45, 33.16], [8.17, 5.84, 33.16], [1.51, 1.43, 31.85], [5.95, 1.43, 31.86], [1.58, 8.09, 30.57], [6.01, 8.08, 30.52], [8.13, 3.5, 28.76], [8.27, 8.03, 28.87], [8.37, 5.82, 27.12], [8.06, 1.23, 27.04], [1.51, 1.45, 26.15], [1.5, 5.88, 48.81], [1.45, 3.46, 48.82], [6.02, 3.87, 48.81], [3.74, 3.65, 47.12], [3.74, 8.08, 47.05], [3.73, 5.88, 45.33], [3.74, 1.41, 45.34], [5.95, 5.87, 44.03], [1.51, 5.87, 44.04], [5.92, 3.65, 42.73], [1.54, 3.65, 42.72], [3.73, 8.09, 40.99], [3.73, 3.65, 40.99], [3.74, 1.45, 39.25], [3.73, 5.84, 39.25], [1.51, 5.87, 37.94], [5.95, 5.87, 37.95], [1.49, 3.65, 36.64], [5.98, 3.65, 36.63], [3.73, 3.65, 34.9], [3.73, 8.09, 34.9], [3.74, 5.89, 33.16], [3.73, 1.4, 33.16], [5.95, 5.87, 31.85], [1.51, 5.87, 31.86], [5.9, 3.66, 30.52], [1.45, 3.64, 30.56], [3.78, 8.23, 28.77], [3.64, 3.69, 28.86], [3.85, 1.61, 27.04], [3.5, 5.91, 27.13], [5.93, 5.88, 27.13]], "relaxed_positions_A": [[8.87, 8.88, 7.2], [1.48, 1.48, 7.18], [1.48, 1.48, 9.29], [8.87, 8.88, 9.31], [2.96, 2.96, 11.38], [1.48, 1.48, 11.4], [1.48, 1.48, 13.48], [0.0, 2.96, 13.48], [0.0, 0.0, 15.57], [1.48, 1.48, 15.57], [1.48, 1.48, 17.67], [2.96, 0.0, 17.67], [0.0, 8.88, 19.77], [1.48, 1.48, 19.76], [1.48, 1.48, 21.85], [0.01, 0.01, 21.88], [8.84, 8.85, 23.97], [1.48, 1.48, 24.11], [8.87, 2.96, 7.2], [1.48, 4.44, 7.18], [1.48, 4.44, 9.29], [8.87, 2.96, 9.31], [2.96, 5.92, 11.38], [1.48, 4.44, 11.4], [1.48, 4.44, 13.48], [0.0, 5.92, 13.48], [0.0, 2.96, 15.57], [1.48, 4.44, 15.57], [1.48, 4.44, 17.67], [2.96, 2.96, 17.67], [0.0, 2.96, 19.77], [1.48, 4.44, 19.77], [1.48, 4.44, 21.88], [0.01, 2.95, 21.87], [8.85, 2.99, 23.95], [1.48, 4.42, 23.99], [8.87, 5.92, 7.2], [1.48, 7.4, 7.18], [1.48, 7.4, 9.29], [8.87, 5.92, 9.31], [2.96, 8.88, 11.38], [1.48, 7.4, 11.4], [1.48, 7.4, 13.48], [0.0, 8.88, 13.48], [0.0, 5.92, 15.57], [1.48, 7.4, 15.57], [1.48, 7.4, 17.67], [2.96, 5.92, 17.67], [0.0, 5.92, 19.77], [1.48, 7.4, 19.77], [1.48, 7.39, 21.88], [0.0, 5.92, 21.87], [0.0, 5.92, 24.0], [1.48, 7.41, 23.99], [2.96, 8.88, 7.2], [4.44, 1.48, 7.18], [4.44, 1.48, 9.29], [2.96, 8.88, 9.31], [5.92, 2.96, 11.38], [4.44, 1.48, 11.4], [4.44, 1.48, 13.48], [2.96, 2.96, 13.48], [2.96, 0.0, 15.57], [4.44, 1.48, 15.57], [4.44, 1.48, 17.67], [5.92, 8.88, 17.67], [2.96, 8.87, 19.77], [4.44, 1.48, 19.77], [4.44, 1.48, 21.86], [2.95, 0.01, 21.87], [2.99, 8.84, 23.95], [4.44, 1.47, 23.94], [2.96, 2.96, 7.2], [4.44, 4.44, 7.18], [4.44, 4.44, 9.29], [2.96, 2.96, 9.31], [5.92, 5.92, 11.38], [4.44, 4.44, 11.4], [4.44, 4.44, 13.48], [2.96, 5.92, 13.48], [2.96, 2.96, 15.57], [4.44, 4.44, 15.57], [4.44, 4.44, 17.67], [5.92, 2.96, 17.67], [2.96, 2.96, 19.77], [4.44, 4.44, 19.77], [4.44, 4.44, 21.87], [2.95, 2.95, 21.87], [2.99, 2.98, 23.97], [4.45, 4.43, 23.96], [2.96, 5.92, 7.2], [4.44, 7.4, 7.18], [4.44, 7.4, 9.29], [2.96, 5.92, 9.31], [5.92, 8.88, 11.38], [4.44, 7.4, 11.4], [4.44, 7.4, 13.48], [2.96, 8.88, 13.48], [2.96, 5.92, 15.57], [4.44, 7.4, 15.57], [4.44, 7.4, 17.67], [5.92, 5.92, 17.67], [2.96, 5.92, 19.77], [4.44, 7.4, 19.77], [4.44, 7.39, 21.87], [2.96, 5.92, 21.87], [2.96, 5.91, 24.0], [4.44, 7.4, 23.99], [5.92, 8.88, 7.2], [7.4, 1.48, 7.18], [7.4, 1.48, 9.29], [5.92, 8.88, 9.31], [8.88, 2.96, 11.38], [7.4, 1.48, 11.4], [7.4, 1.48, 13.48], [5.92, 2.96, 13.48], [5.92, 0.0, 15.57], [7.4, 1.48, 15.57], [7.4, 1.48, 17.67], [8.88, 0.0, 17.67], [5.92, 8.88, 19.77], [7.4, 1.48, 19.77], [7.4, 1.48, 21.87], [5.92, 8.87, 21.85], [5.92, 0.0, 23.95], [7.4, 1.49, 23.94], [5.92, 2.96, 7.2], [7.4, 4.44, 7.18], [7.4, 4.44, 9.29], [5.92, 2.96, 9.31], [8.88, 5.92, 11.38], [7.4, 4.44, 11.4], [7.4, 4.44, 13.48], [5.92, 5.92, 13.48], [5.92, 2.96, 15.57], [7.4, 4.44, 15.57], [7.4, 4.44, 17.67], [8.88, 2.96, 17.67], [5.92, 2.96, 19.77], [7.4, 4.44, 19.77], [7.4, 4.44, 21.87], [5.92, 2.96, 21.85], [5.92, 2.96, 23.95], [7.39, 4.44, 23.98], [5.92, 5.92, 7.2], [7.4, 7.4, 7.18], [7.4, 7.4, 9.29], [5.92, 5.92, 9.31], [8.88, 8.88, 11.38], [7.4, 7.4, 11.4], [7.4, 7.4, 13.48], [5.92, 8.88, 13.48], [5.92, 5.92, 15.57], [7.4, 7.4, 15.57], [7.4, 7.4, 17.67], [8.88, 5.92, 17.67], [5.92, 5.92, 19.77], [7.4, 7.4, 19.77], [7.4, 7.39, 21.87], [5.92, 5.92, 21.86], [5.92, 5.92, 23.97], [7.39, 7.4, 23.97], [5.93, 1.45, 48.93], [5.88, 7.91, 48.93], [1.57, 8.31, 48.93], [8.16, 8.09, 47.23], [8.16, 3.65, 47.17], [8.15, 1.45, 45.45], [8.16, 5.86, 45.45], [1.5, 1.44, 44.15], [5.94, 1.44, 44.15], [1.47, 8.1, 42.84], [5.96, 8.09, 42.84], [8.15, 3.66, 41.1], [8.16, 8.09, 41.1], [8.16, 5.9, 39.36], [8.15, 1.41, 39.37], [5.94, 1.44, 38.06], [1.5, 1.44, 38.06], [5.91, 8.1, 36.75], [1.52, 8.09, 36.75], [8.15, 8.1, 35.01], [8.16, 3.66, 35.01], [8.16, 1.46, 33.27], [8.15, 5.85, 33.28], [1.5, 1.44, 31.96], [5.94, 1.44, 31.97], [1.55, 8.1, 30.69], [5.98, 8.09, 30.63], [8.13, 3.56, 28.87], [8.24, 8.11, 28.96], [8.36, 5.89, 27.22], [8.05, 1.31, 27.13], [1.49, 1.46, 26.14], [1.49, 5.89, 48.93], [1.44, 3.47, 48.93], [6.01, 3.88, 48.93], [3.72, 3.65, 47.23], [3.72, 8.09, 47.17], [3.71, 5.89, 45.45], [3.72, 1.42, 45.45], [5.94, 5.88, 44.15], [1.5, 5.87, 44.15], [5.91, 3.66, 42.84], [1.52, 3.66, 42.84], [3.72, 8.1, 41.1], [3.72, 3.66, 41.1], [3.72, 1.46, 39.36], [3.71, 5.85, 39.37], [1.5, 5.88, 38.06], [5.94, 5.87, 38.06], [1.47, 3.66, 36.75], [5.96, 3.66, 36.75], [3.72, 3.66, 35.01], [3.72, 8.09, 35.01], [3.72, 5.9, 33.27], [3.71, 1.41, 33.28], [5.94, 5.88, 31.96], [1.5, 5.87, 31.97], [5.89, 3.66, 30.63], [1.45, 3.65, 30.68], [3.74, 8.2, 28.87], [3.63, 3.65, 28.96], [3.8, 1.56, 27.13], [3.52, 5.87, 27.23], [5.94, 5.88, 27.21]], "largest_force_eV_per_A": 0.068}, "notes_on_the_results": {"known_limit": "Our DFT code often warns that a k-mesh, which is shifted off Γ, lacks the crystal's symmetry. For 107 bulk crystals with that warning, the HSE06 gaps were within 0.1 eV of VASP's. Its effect on the slabs is untested. ", "warnings": ["Cu₂CdSnTe₄'s bare levels, and so the dipole, are those of its partly filled plane, and may be far from a real surface's. So may the line-up, where the crystals hardly bond.", "The joined cell has rearranged, moving an atom of Cu in Cu₂CdSnTe₄ by 1.3 Å, and another search could end elsewhere.", "Alone, the slab of Cu₂CdSnTe₄ has rearranged, moving an atom of Cu by 1.3 Å. Its bare levels are that slab's, and the work is measured against it."]}, "run_times": ["structure search with the learned potential PET-MAD and D3 (226 atoms): 501 s on 16 vCPUs (AMD EPYC).", "r²SCAN+rVV10 potentials and edges of a bulk crystal in our DFT code, 2 runs (2 to 8 atoms): 6 to 8 s each on 16 vCPUs (AMD EPYC, Intel Xeon).", "HSE06 band edges of a bulk crystal in our DFT code, 2 runs (2 to 8 atoms): 4 to 22 s each on 16 vCPUs (AMD EPYC, Intel Xeon).", "r²SCAN+rVV10 relaxation of a slab in our DFT code, 3 runs (64 to 226 atoms): 66 to 1,019 s each on 16 vCPUs (AMD EPYC, Intel Xeon).", "r²SCAN+rVV10 single point of a slab in our DFT code, 3 runs (64 to 226 atoms): 84 to 1,112 s each on 16 vCPUs (AMD EPYC, Intel Xeon)."]}